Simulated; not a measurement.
{"series": "Adsorption of OHx on hydroxylated α-Al₂O₃(0001), with 5.1 terminal OH and 5.1 bridging OH per nm²", "what_changes": "the number of H", "about": "These values are gathered from the members' own records, and the series may have further members that aren't given here. A pair of members is compared in the methods that have both. The methods disagree on it if two put it in opposite orders, each by more than any stated margin, and it's otherwise too close to tell if one is within that margin. Signs are counted likewise. A percentage is null where the mean size is within the margin. Agreement between methods doesn't show that they're right.", "quantities": [{"quantity": "adsorption energy, in eV", "methods_and_checks": ["Plane-wave PAW DFT, with one adsorbate in a periodic slab's cell. A learned potential proposed the poses, r²SCAN+rVV10 relaxed the best, and the other functionals took its lowest structure, which they relaxed again on metals and left as it was elsewhere, so another form may be lower in them. Each value is for the lowest structure found in which the adsorbate stays whole, counted from the clean slab and the free adsorbate, and is negative for binding. A member that reacted in every start, or in effect in its lowest structure, is missing. Reactions weren't searched for and no barrier was calculated, so a member with no remark on a lower product may be only metastable too. Members can also differ in their cell, as each one's coverage shows, and unlike surfaces in their slab's thickness and in how fully they're ended."], "members": [{"member": "O", "note": "0.7 per nm²; O bonded to the surface's Al at 1.87 Å, with 2 Al–O and 1 O–H bonds of the slab opened, reaching below the outermost atoms; its class is unchecked against measurements", "r²SCAN+rVV10": -1.89, "rev-vdW-DF2": -2.26, "RPBE-D3": -1.78, "HSE06-D3": -1.63, "ωB97M-V": -1.65}, {"member": "OH", "note": "0.7 per nm²; O bonded to the surface's Al at 1.75 Å, hydrogen-bonded, with 1 O–H bond of the slab opened; the search also met a lower product of a reaction, at -1.47 eV in r²SCAN+rVV10; its class is unchecked against measurements; its own record has a doubt", "r²SCAN+rVV10": -1.33, "rev-vdW-DF2": -1.61, "RPBE-D3": -1.31, "HSE06-D3": -0.86}, {"member": "H2O", "note": "0.7 per nm²; hydrogen-bonded; its class is unchecked against measurements", "r²SCAN+rVV10": -1.04, "rev-vdW-DF2": -0.95, "RPBE-D3": -0.85, "HSE06-D3": -0.97, "ωB97M-V": -0.93}], "agreement": {"margin": 0.05, "all methods": {"on_each_member's_sign": {"agree": 3, "disagree": 0}, "on_each_pair's_order": {"agree": 2, "disagree": 1}}, "rev-vdW-DF2 against r²SCAN+rVV10": {"on_each_member's_sign": {"agree": 3, "disagree": 0}, "on_each_pair's_order": {"agree": 3, "disagree": 0}, "mean_difference": -0.187, "mean_absolute_difference_as_percent_of_the_mean_size": 17.4, "mean_absolute_difference_in_changes_between_members_as_percent_of_their_mean_size": 54.1}, "RPBE-D3 against r²SCAN+rVV10": {"on_each_member's_sign": {"agree": 3, "disagree": 0}, "on_each_pair's_order": {"agree": 3, "disagree": 0}, "mean_difference": 0.107, "mean_absolute_difference_as_percent_of_the_mean_size": 7.5, "mean_absolute_difference_in_changes_between_members_as_percent_of_their_mean_size": 20.0}, "HSE06-D3 against r²SCAN+rVV10": {"on_each_member's_sign": {"agree": 3, "disagree": 0}, "on_each_pair's_order": {"agree": 2, "disagree": 1}, "mean_difference": 0.267, "mean_absolute_difference_as_percent_of_the_mean_size": 18.8, "mean_absolute_difference_in_changes_between_members_as_percent_of_their_mean_size": 47.1}, "ωB97M-V against r²SCAN+rVV10": {"on_each_member's_sign": {"agree": 2, "disagree": 0}, "on_each_pair's_order": {"agree": 1, "disagree": 0}, "mean_difference": 0.175, "mean_absolute_difference_as_percent_of_the_mean_size": 11.9, "mean_absolute_difference_in_changes_between_members_as_percent_of_their_mean_size": 15.3}}}]}